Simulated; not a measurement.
{"material": "Fm-3m Rh(110) on I-43d Bi₄Si₃O₁₂(110)", "family": "metals on semiconductors and insulators", "design": {"substrate": "Bi4Si3O12", "film": "Rh", "fit": 1}, "method": "One abrupt interface between two stoichiometric slabs in vacuum, at 0 K, with the film strained to the substrate. Indices are on the axes of each space group's standard setting. Each crystal was relaxed beforehand in r²SCAN+rVV10 in VASP. The learned potential PET-MAD ranked its faces and endings, and with D3 chose the arrangement, and but for magnetic metals and some other magnets set the film's thinning and inner displacements and each slab's far face, which DFT holds as they are. r²SCAN+rVV10 in our DFT code (PAW, 480 eV, dipole correction) relaxed up to 6 Å on each side of the interface, and the same atoms of each slab alone, for up to three pairs of endings. The values are those of the pair with the highest work of separation less the cost of its two cuts, which is the potential's less what the bare slabs gain in DFT. Band edges are those of the unstrained bulk crystals in HSE06, plus any spin–orbit shift, lined up by the atoms' potentials in each slab's middle, and followed to the interface along any field there. The spin–orbit shifts of Bi₄Si₃O₁₂ are HSE06's own, on that build. They're how far the whole zone's edges move, against the mean potential, when the coupling is turned on.", "check_against_measurements": {"summary": "The barriers were compared with published measurements on 249 pairs, whatever face was measured and with a pair's two barriers related by its measured gap, and were 0.45 eV off for electrons and 0.53 for holes (root mean square), with the largest misses on wide gaps. Their differences between two substrates under one metal beat predicting none, though for electrons only narrowly without the gaps of over 5 eV, but those between two metals on one substrate didn't: they were 0.44 eV off against 0.38, though 70% of those measured at 0.2 eV or more had the right sign. The works were compared with those of 62 pairs, mostly from liquid drops on ceramics or glass and then raised by 28% (the median by which the solid metals' calculated surface energies exceed their liquids' measured surface tensions), and were 0.76 J/m² too high on average, most of all on nitrides, SiC and diamond, and their differences were worse than predicting none (1.04 against 0.54 J/m²). The dipole is unchecked. Where two metals' barriers were calculated to differ by 0.65 eV or more, the measured difference was typically a third of that, so a ranking of metals is the calculation's, and may not hold in real contacts. The 25 electron barriers that were calculated at 0.6 eV or less, with 1.5 eV or more for holes, were 0.5 eV too low on average. About a fifth of the library was added after this comparison: most of its magnets, ordered alloys and semimetals, every crystal of over 24 atoms, and those with Pr, Nd or a noble gas. Eleven electron barriers with those metals, seven of them Cr's, were then 0.77 eV off, or 0.43 without Cr on BN, which was 2.2 eV too low. Three more were stopped unfinished.", "properties": {"electron barrier": {"bar": "missed, with an error in a change of substrate of 0.63 eV, against a bar of 0.40 and 1.31 for predicting no change", "least_change_taken_as_resolved": "0.65 eV"}, "hole barrier": {"bar": "missed, with an error in a change of substrate of 0.80 eV, against a bar of 0.40 and 1.71 for predicting no change", "least_change_taken_as_resolved": "0.8 eV"}}, "failed": {"a barrier's change between two metals on one substrate": "an error of 0.44 eV, against a bar of 0.40 and 0.38 for predicting no change", "work of separation": "an error in a change of 1.04 J/m², against a bar of 0.45 and 0.54 for predicting no change"}}, "known_limit": "Against measurements of liquid metals on crystals with a gap, this method's works of separation did worse than predicting no change. They are those of ideal, clean faces, and can be many times the measured ones, above all on diamond, SiC and nitrides.", "warnings": ["Only those faces of Bi₄Si₃O₁₂ that have small cells were tried, so it may have one of lower energy.", "Nothing tests how far the two crystals would react in time, or whether this interface could be grown. Other faces, endings or oxygen contents can give very different values."], "caution": "Some of these results are doubtful; see the notes after them.", "substrate": {"formula": "Bi4Si3O12", "space_group": "I-43d", "lattice_lengths_A": [10.239, 10.239, 10.239], "face": "(110)", "cells_in_the_ending": 1, "outer_planes_before_relaxing": "O, Bi at 0.6 Å, O at 1.1 Å, BiSiO₂ at 1.7 Å (the cut goes through a plane of Bi₂, and leaves it partly filled, with Bi)", "on_the_relaxed_bare_face": "each element's outermost atom lies at a depth of 0.0 Å for O, 0.7 Å for Bi and 1.3 Å for Si", "hse06_gap_eV": 4.69, "r2scan_rvv10_gap_without_spin_orbit_coupling_eV": 4.54, "spin_orbit_coupling_included": true, "bare_ionisation_energy_eV": 7.23, "bare_electron_affinity_eV": 2.54}, "film": {"formula": "Rh", "space_group": "Fm-3m", "lattice_lengths_A": [3.795, 3.795, 3.795], "face": "(110)", "cells_in_the_ending": 1, "outer_planes_before_relaxing": "Rh, Rh at 1.3 Å, Rh at 2.7 Å", "note": "The lattice lengths are the unstrained crystal's, and the bare levels the strained film's.", "bare_work_function_eV": 4.82}, "fit": "8 cells of Rh(110) on 1 of Bi₄Si₃O₁₂(110), with [1-12] along [1-1-1], in 74.1 Å² and 167 atoms; the film is strained by −4.6% and −4.6% in the plane and +4.4% along its normal", "values": {"electron_barrier_eV": 2.16, "hole_barrier_eV": 2.53, "work_of_separation_J_per_m2": 1.31, "shortest_distance_across_A": 2.07, "interface_dipole_eV": 0.12}, "standard_errors": {}, "definitions": {"electron_barrier_eV": "The substrate's conduction edge less the Fermi level.", "hole_barrier_eV": "The Fermi level less the substrate's valence edge.", "work_of_separation_J_per_m2": "The energy to part the interface into two relaxed slabs, with the film still strained.", "shortest_distance_across_A": "The shortest distance between an atom of the substrate and one of the film.", "interface_dipole_eV": "How far joining raises the film's levels against the substrate's, from where a common vacuum level puts them."}, "search": ["the learned potential PET-MAD, with D3's dispersion, relaxed 32 placings, and has a work of separation of 1.25 J/m² for this one", "Bi₄Si₃O₁₂ ends, before relaxing and in one cell of its face, in O, Bi at 0.6 Å, O at 1.1 Å, BiSiO₂ at 1.7 Å (the cut goes through a plane of Bi₂, and leaves it partly filled, with Bi)"], "other_endings": [], "bonding": "shortest distance across 2.07 Å (Rh–O, the film's atom first); contacts within 1.17 times their covalent radii and 0.7 Å of both atoms' shortest: Rh–O 8.1 per nm² at 2.07–2.31 Å, Rh–Bi 8.1 per nm² at 2.57–2.98 Å", "structure": {"cell_A": [[8.867, 0.0, 0.0], [-2.956, 8.36, 0.0], [0.0, 0.0, 44.8]], "symbols": "O Bi O Si O O Bi O O Si O O Bi O O Si O O Bi Bi O O Si O O Bi O O Si O O Bi O O Si O O Bi Bi O O Si O O Bi O O Si O O Bi O O Si O O Bi Bi O O Si O O Bi O O Si O O Bi O O Si O O Bi Bi O O Si O O Bi O O Si O O Bi O O Si O Bi O Rh Rh Rh Rh Rh Rh Rh Rh Rh Rh Rh Rh Rh Rh Rh Rh Rh Rh Rh Rh Rh Rh Rh Rh Rh Rh Rh Rh Rh Rh Rh Rh Rh Rh Rh Rh Rh Rh Rh Rh Rh Rh Rh Rh Rh Rh Rh Rh Rh Rh Rh Rh Rh Rh Rh Rh Rh Rh Rh Rh Rh Rh Rh Rh Rh Rh Rh Rh Rh Rh Rh Rh", "substrate_atoms": 95, "positions_from_the_learned_potential_A": [[-1.24, 4.66, 7.04], [5.41, 4.82, 7.76], [4.1, 3.22, 8.0], [-0.74, 3.81, 8.31], [-0.19, 2.3, 8.18], [6.65, 3.7, 9.08], [0.67, 7.05, 8.66], [4.18, 0.7, 8.91], [4.49, 8.1, 9.16], [3.81, 2.23, 9.26], [0.28, 4.7, 9.26], [2.23, 2.37, 9.69], [0.36, 1.0, 9.7], [4.86, 5.55, 9.84], [2.39, 6.4, 9.68], [3.93, 6.91, 10.06], [-0.51, 7.37, 10.37], [4.6, 2.64, 10.64], [6.09, 4.13, 11.23], [1.61, 4.24, 10.94], [0.07, 2.56, 11.44], [3.82, 7.35, 11.62], [-0.73, 6.8, 11.89], [6.55, 6.5, 12.1], [0.09, 5.42, 12.13], [4.89, 0.67, 12.16], [6.56, 2.07, 12.43], [4.52, 4.6, 12.68], [-0.73, 2.07, 12.82], [-0.2, 7.9, 12.97], [-0.2, 0.61, 13.24], [4.91, 6.95, 13.45], [2.12, 4.02, 13.49], [3.86, 2.05, 13.52], [3.69, 3.66, 13.72], [2.76, 8.21, 14.03], [-0.57, 3.07, 14.11], [0.48, 4.92, 14.62], [1.96, 0.74, 14.62], [-2.05, 7.25, 15.14], [4.24, 4.03, 15.21], [2.22, 7.84, 15.53], [2.38, 6.23, 15.72], [0.64, 8.2, 15.75], [6.39, 2.77, 15.79], [-1.68, 4.79, 16.0], [1.28, 3.72, 16.27], [-2.22, 6.27, 16.43], [6.04, 0.36, 16.59], [5.08, 6.29, 16.86], [3.43, 4.86, 17.07], [1.6, 1.25, 17.11], [8.03, 2.23, 17.14], [0.74, 2.61, 17.34], [5.34, 3.25, 17.65], [-1.35, 6.75, 17.73], [3.0, 0.0, 18.24], [7.43, 0.0, 18.24], [3.08, 6.75, 18.76], [0.91, 3.25, 18.83], [5.17, 2.61, 19.15], [3.6, 2.23, 19.34], [6.04, 1.25, 19.37], [-1.0, 4.86, 19.41], [0.64, 6.29, 19.62], [1.73, 0.34, 19.98], [2.21, 6.24, 20.02], [5.74, 3.69, 20.24], [2.79, 4.78, 20.44], [1.97, 2.77, 20.69], [8.13, 0.08, 20.72], [6.59, 6.25, 20.48], [-2.2, 7.8, 20.93], [-0.09, 4.36, 21.5], [2.31, 7.22, 21.33], [6.39, 0.83, 21.77], [4.9, 4.95, 21.86], [3.99, 3.05, 22.33], [-1.62, 7.82, 22.46], [-0.72, 3.87, 22.93], [-0.77, 2.21, 22.93], [6.57, 4.29, 23.03], [0.61, 6.87, 22.87], [4.03, 0.59, 22.94], [4.23, 7.7, 23.13], [3.49, 2.02, 23.49], [0.01, 4.6, 24.2], [1.9, 2.17, 23.53], [0.41, 0.79, 24.17], [4.18, 5.37, 24.43], [2.06, 6.99, 24.62], [3.69, 6.91, 24.43], [4.16, 2.24, 24.95], [6.13, 3.45, 25.35], [4.47, 7.77, 25.6], [6.09, 6.83, 37.76], [6.83, 4.74, 36.45], [4.61, 4.74, 35.04], [6.83, 4.74, 33.63], [6.09, 6.83, 32.27], [6.83, 4.73, 30.89], [6.14, 6.78, 29.49], [6.83, 4.71, 27.92], [6.0, 6.89, 26.76], [1.66, 6.83, 37.76], [2.39, 4.74, 36.45], [0.18, 4.74, 35.04], [2.39, 4.74, 33.63], [1.66, 6.83, 32.27], [2.38, 4.75, 30.85], [1.59, 6.86, 29.41], [2.36, 4.74, 28.08], [1.68, 6.8, 26.69], [4.61, 4.74, 37.76], [5.35, 2.65, 36.45], [3.13, 2.65, 35.04], [5.35, 2.65, 33.63], [4.61, 4.74, 32.27], [5.34, 2.66, 30.91], [4.63, 4.73, 29.41], [5.37, 2.64, 28.04], [4.36, 4.93, 26.52], [7.57, 2.65, 37.76], [8.31, 0.56, 36.45], [6.09, 0.56, 35.04], [8.31, 0.56, 33.63], [7.57, 2.65, 32.27], [8.31, 0.55, 30.89], [7.53, 2.68, 29.46], [8.33, 0.55, 28.24], [-0.7, 2.22, 26.36], [0.18, 4.74, 37.76], [0.92, 2.65, 36.45], [7.57, 2.65, 35.04], [0.92, 2.65, 33.63], [0.18, 4.74, 32.27], [0.93, 2.66, 30.86], [0.11, 4.77, 29.37], [0.95, 2.66, 28.16], [0.17, 4.66, 26.44], [3.14, 2.65, 37.76], [3.87, 0.56, 36.45], [1.66, 0.56, 35.04], [3.87, 0.56, 33.63], [3.13, 2.65, 32.27], [3.88, 0.56, 30.91], [3.17, 2.63, 29.44], [3.87, 0.56, 27.96], [3.12, 2.68, 26.69], [6.09, 0.56, 37.76], [3.87, 6.83, 36.45], [1.66, 6.83, 35.04], [3.87, 6.83, 33.63], [6.09, 0.56, 32.27], [3.86, 6.82, 30.89], [6.05, 0.6, 29.51], [3.86, 6.83, 28.23], [6.18, 0.55, 26.8], [1.66, 0.56, 37.76], [-0.56, 6.83, 36.45], [6.09, 6.83, 35.04], [-0.56, 6.83, 33.63], [1.66, 0.56, 32.27], [-0.55, 6.81, 30.91], [1.7, 0.52, 29.5], [-0.59, 6.81, 27.88], [1.6, 0.62, 26.71]], "relaxed_positions_A": [[-1.24, 4.66, 7.04], [5.41, 4.82, 7.76], [4.1, 3.22, 8.0], [-0.74, 3.81, 8.31], [-0.19, 2.3, 8.18], [6.65, 3.7, 9.08], [0.67, 7.05, 8.66], [4.18, 0.7, 8.91], [4.49, 8.1, 9.16], [3.81, 2.23, 9.26], [0.28, 4.7, 9.26], [2.23, 2.37, 9.69], [0.36, 1.0, 9.7], [4.86, 5.55, 9.84], [2.39, 6.4, 9.68], [3.93, 6.91, 10.06], [-0.51, 7.37, 10.37], [4.6, 2.64, 10.64], [6.09, 4.13, 11.23], [1.61, 4.24, 10.94], [0.07, 2.56, 11.44], [3.82, 7.35, 11.62], [-0.73, 6.8, 11.89], [6.55, 6.5, 12.1], [0.09, 5.42, 12.13], [4.89, 0.67, 12.16], [6.56, 2.07, 12.43], [4.52, 4.6, 12.68], [-0.73, 2.07, 12.82], [-0.2, 7.9, 12.97], [-0.2, 0.61, 13.24], [4.91, 6.95, 13.45], [2.12, 4.02, 13.49], [3.86, 2.05, 13.52], [3.69, 3.66, 13.72], [2.76, 8.21, 14.03], [-0.57, 3.07, 14.11], [0.48, 4.92, 14.62], [1.96, 0.74, 14.62], [-2.05, 7.25, 15.14], [4.24, 4.03, 15.21], [2.22, 7.84, 15.53], [2.38, 6.23, 15.72], [0.64, 8.2, 15.75], [6.39, 2.77, 15.79], [-1.68, 4.79, 16.0], [1.28, 3.72, 16.27], [-2.22, 6.27, 16.43], [6.04, 0.36, 16.59], [5.08, 6.29, 16.86], [3.43, 4.86, 17.07], [1.6, 1.25, 17.11], [8.03, 2.23, 17.14], [0.74, 2.61, 17.34], [5.34, 3.25, 17.65], [-1.35, 6.75, 17.73], [3.0, 0.0, 18.24], [7.43, 0.0, 18.24], [3.08, 6.75, 18.76], [0.91, 3.25, 18.83], [5.17, 2.61, 19.15], [3.6, 2.23, 19.34], [6.04, 1.25, 19.37], [-1.0, 4.86, 19.41], [0.64, 6.29, 19.62], [1.71, 0.35, 19.94], [2.21, 6.24, 20.03], [5.74, 3.69, 20.23], [2.79, 4.78, 20.44], [1.98, 2.77, 20.69], [8.14, 0.07, 20.71], [6.58, 6.24, 20.45], [-2.19, 7.8, 20.92], [-0.12, 4.38, 21.49], [2.28, 7.22, 21.33], [6.41, 0.81, 21.79], [4.91, 4.94, 21.86], [4.0, 3.03, 22.28], [-1.56, 7.82, 22.42], [-0.72, 3.86, 22.92], [-0.75, 2.2, 22.88], [6.55, 4.25, 23.06], [0.61, 6.89, 22.9], [4.05, 0.58, 22.99], [4.22, 7.63, 23.09], [3.5, 2.03, 23.47], [0.01, 4.58, 24.2], [1.91, 2.18, 23.5], [0.43, 0.83, 24.22], [4.2, 5.35, 24.49], [2.09, 6.96, 24.65], [3.71, 6.89, 24.44], [4.16, 2.32, 24.94], [6.13, 3.39, 25.36], [4.51, 7.78, 25.57], [6.12, 6.85, 37.78], [6.86, 4.76, 36.48], [4.64, 4.77, 35.06], [6.86, 4.77, 33.65], [6.12, 6.86, 32.3], [6.87, 4.77, 30.9], [6.17, 6.81, 29.5], [6.86, 4.74, 27.91], [6.03, 6.92, 26.76], [1.69, 6.85, 37.78], [2.43, 4.76, 36.48], [0.21, 4.77, 35.06], [2.43, 4.77, 33.65], [1.69, 6.86, 32.3], [2.4, 4.78, 30.85], [1.63, 6.89, 29.41], [2.4, 4.77, 28.08], [1.72, 6.84, 26.72], [4.64, 4.76, 37.78], [5.38, 2.67, 36.48], [3.16, 2.68, 35.06], [5.38, 2.68, 33.65], [4.64, 4.77, 32.3], [5.37, 2.69, 30.91], [4.67, 4.75, 29.4], [5.4, 2.66, 28.05], [4.47, 4.92, 26.58], [7.6, 2.67, 37.78], [8.34, 0.58, 36.48], [6.12, 0.59, 35.06], [8.34, 0.59, 33.65], [7.6, 2.68, 32.3], [8.35, 0.58, 30.9], [7.56, 2.71, 29.49], [8.35, 0.58, 28.24], [-0.63, 2.25, 26.35], [0.21, 4.76, 37.78], [0.95, 2.67, 36.48], [7.6, 2.68, 35.06], [0.95, 2.68, 33.65], [0.21, 4.77, 32.3], [0.96, 2.69, 30.85], [0.13, 4.8, 29.33], [0.98, 2.69, 28.19], [0.23, 4.66, 26.49], [3.17, 2.67, 37.78], [3.9, 0.58, 36.48], [1.69, 0.59, 35.06], [3.9, 0.59, 33.65], [3.17, 2.68, 32.3], [3.91, 0.58, 30.92], [3.21, 2.66, 29.46], [3.9, 0.6, 27.96], [3.14, 2.7, 26.71], [6.12, 0.58, 37.78], [3.9, 6.85, 36.48], [1.69, 6.86, 35.06], [3.9, 6.86, 33.65], [6.12, 0.59, 32.3], [3.89, 6.85, 30.88], [6.08, 0.63, 29.52], [3.9, 6.87, 28.22], [6.24, 0.58, 26.78], [1.69, 0.58, 37.78], [-0.53, 6.85, 36.48], [6.12, 6.86, 35.06], [-0.53, 6.86, 33.65], [1.69, 0.59, 32.3], [-0.51, 6.83, 30.9], [1.73, 0.55, 29.53], [-0.57, 6.86, 27.88], [1.6, 0.66, 26.73]], "largest_force_eV_per_A": 0.038}, "notes_on_the_results": {"warnings": ["Bi₄Si₃O₁₂'s bare levels, and so the dipole, are those of its partly filled plane, and may be far from a real surface's. So may the line-up, where the crystals hardly bond.", "Alone, the slab of Bi₄Si₃O₁₂ has rearranged, moving an atom of O by 1.2 Å. Its bare levels are that slab's, and the work is measured against it.", "The comparison with measurements had no search of the whole zone, and took every spin–orbit shift from r²SCAN, so it doesn't test how the edges of Bi₄Si₃O₁₂ are found here."]}, "run_times": ["structure search with the learned potential PET-MAD and D3 (167 atoms): 418 s on 16 vCPUs (Intel Xeon).", "r²SCAN+rVV10 potentials and edges of a bulk crystal in our DFT code (38 atoms): 25 s on 16 vCPUs (AMD EPYC).", "HSE06 band edges of a bulk crystal in our DFT code (38 atoms): 42 s on 60 vCPUs (AMD EPYC).", "r²SCAN+rVV10 relaxation of a slab in our DFT code, 3 runs (72 to 167 atoms): 56 to 489 s each on 16 vCPUs (AMD EPYC).", "r²SCAN+rVV10 single point of a slab in our DFT code (167 atoms): 201 s on 60 vCPUs (Intel Xeon).", "r²SCAN+rVV10 single point of a slab in our DFT code, 2 runs (72 to 95 atoms): 101 to 103 s each on 16 vCPUs (AMD EPYC, Intel Xeon).", "HSE06 band edges of Bi₄Si₃O₁₂, at listed points and over the zone, in our DFT code (38 atoms): 83 s on 16 vCPUs (Intel Xeon).", "HSE06 band edges of Bi₄Si₃O₁₂ over the zone, without and with spin–orbit coupling, each started from r²SCAN, in our DFT code (38 atoms): 3,776 s on 16 vCPUs (Intel Xeon)."]}